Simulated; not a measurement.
{"formula": "Ca3MgIr3", "space_group": "Cmcm", "property": "orbital make-up of the electronic states", "method": {"name": "r²SCAN, with Löwdin's projections of the states", "program": "our DFT code", "known_error": "In our tests on 61 crystals, our DFT code and VASP agreed within 0.05 eV on a centre and 1 point on a share nine times in ten, but another choice of orbitals often changes a share by 10 to 60% of itself, and typically moves a centre by 0.1 eV, or by 0.3 for an early metal's d and 0.7 for a metal's p."}, "notes": ["Our DFT code projects the states on free atoms' orbitals, made orthogonal by Löwdin's method, and our own script averages over energy, so counts and shares are approximate.", "A shell's centre is the mean energy of the middle 80% of its filled states, over all its element's atoms, and its marks are the means around their 10% and 90% points. Its count includes its share of the bonds, so a formally empty shell has one too.", "Energies are from the Fermi level, and states are counted down to −12 eV. A shell may have gaps between its marks, so its centre is a mean and needn't be a level. Weight in a distant band can pull a mark far out, and the centre too.", "Densities of states are of both spins, and are converged to about 5%, except beside narrow peaks and in dips. Those at the Fermi level are averaged over about 0.1 eV, so beside a steep edge they take in its tail.", "The rest of the states lies in shells that aren't named, such as most elements' outer s, or in no orbital, as between the atoms. Most metals' empty p shells aren't projected on, so their neighbours' counts and shares take in part of that weight.", "The empty d shell of Ca is projected on for the shares, and not for the counts.", "The d shell of Ca is wide enough to take in part of the neighbours' states, so its weight at the Fermi level can be too high.", "These states are calculated without spin–orbit coupling, which would split Ir 5d."], "caution": "The crystal's structure or ground state is in some doubt; see the notes after the results.", "structure": {"cell": {"a": 4.49, "b": 10.437, "c": 13.274}, "sites": [["Ca", "4c", 0, 0.0074, 0.25], ["Ca", "8f", 0, 0.28, 0.6104], ["Mg", "4a", 0, 0, 0], ["Ir", "4c", 0, 0.3155, 0.25], ["Ir", "8f", 0, 0.4338, 0.0866]], "relaxed_in": "r²SCAN", "starting_structure": "a guess, made by putting other elements into another crystal's structure, and relaxing or resizing it with learned potentials"}, "values": {"filled_shells": {"Ir 5d": {"electrons_per_atom": 8.5, "centre_eV": -2.49, "lower_mark_eV": -4.1, "upper_mark_eV": -0.9}}, "states_at_the_fermi_level_per_eV_per_atom": 0.29, "mean_states_per_eV_per_atom_in_ranges_from_the_fermi_level": {"−1.5 to 0 eV": 0.66, "−0.3 to 0 eV": 0.51, "0 to 0.3 eV": 0.42, "0 to 1.5 eV": 0.57}, "shares_at_the_fermi_level_percent": {"Ir 5d": 52, "Ca 3d": 18, "the rest": 30}, "states_at_the_fermi_level_per_eV_per_atom_of_its_element": {"Ca 3d": 0.12, "Ir 5d": 0.35}}, "ground_state": {"method": "r²SCAN", "program": "our DFT code", "energy_above_hull_meV_per_atom": 0, "magnetic_order": "antiferromagnetic", "kind_of_order_is_decided_in_this_method": false}, "notes_on_the_results": {"notes": ["Within 1.5 eV of the Fermi level the density of states, per eV and atom and averaged over about 0.1 eV, is highest (1.11) at −1.40 eV. Within 1.5 eV of the Fermi level it is lowest (0.29) at the Fermi level.", "The remaining notes are on the crystal's structure and ground state.", "The magnetic order is undecided, since the lowest states are too close to rank with confidence. DFT often gives a metal weak moments that the real one lacks, so this one's may not be real.", "Spin–orbit coupling takes the ground state's density of states at the Fermi level from 0.29 to 0.44 per eV per atom.", "Spin–orbit coupling takes the ground state's largest spin moment from 0.25 to 0.14 μB."]}, "run_times": {"this_property": ["Our DFT code, r²SCAN single point with density of states, 2 runs (28 atoms, 96 k-points, 525-point k-mesh for the density of states, spin-polarised): 2.1 to 2.8 min each on 16 vCPUs (AMD EPYC).", "Of these, the runs added for the analysis of the shells (methods run: r²SCAN) used 33 vCPU-minutes.", "Of these, the runs added for the analysis of the Fermi level (methods run: r²SCAN) used 45 vCPU-minutes.", "A calculation may also rest on runs that weren't added for it."]}}